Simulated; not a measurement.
{"series": "Reactions of NiCl2 in the gas: insertion at Ni–Cl", "what_changes": "the other molecule", "about": "These values are gathered from the members' own records, and the series may have further members that aren't given here. A pair of members is compared in the methods that have both. The methods disagree on it if two put it in opposite orders, each by more than any stated margin, and it's otherwise too close to tell if one is within that margin. Signs are counted likewise. A percentage is null where the mean size is within the margin. Agreement between methods doesn't show that they're right.", "quantities": [{"quantity": "the reaction's enthalpy at 298 K, in kJ/mol", "methods_and_checks": ["Single points in def2-TZVPD in PySCF, on ωB97X-D3(BJ) structures (or in a few cases ωB97X-V's) that the learned potential OrbMol-v2 proposed, with harmonic thermal terms. Each is one reaction of free molecules in the gas, which was listed by rule, and the pair may react faster in another way. Against measurements on small molecules, ωB97M-V missed three of our five marks. Its reaction enthalpies are off by 7 kJ/mol on average (8%) in 27 cases with no transition metal, which passed, and by 20 (24%) in 14 with one, which missed. Its 16 rates of abstraction are off threefold on average, which passed. Its 12 other rates are off twentyfold, and their changes between like cases by 106%, which missed. The worst are its only two of transition metals: Ti(NMe2)4 with NH3 is ten million times too slow, for no known reason, and Fe(CO)4 with H2, which changes spin, 20,000 times too fast. Its 20 activation energies are off by 7 kJ/mol (42%), which missed. In that order CCSD(T), which lacks that Ti case, is off by 6%, 16%, elevenfold, eightfold and 21%. Four more cases have no calculated rate. Nearly all the rates are of silanes and germanes, and none is of Mo, W, Ru, Rh or Ir, nor of an exchange between centres, a silylation, an addition to an oxo or a transfer of O."], "members": [{"member": "NiCl2 + SiCl2 → Ni(SiCl3)Cl (NiCl2 as a triplet)", "note": "Its own record has doubts.", "ωB97M-V": -124.9, "PW6B95-D3(BJ)": -134.0, "PBE0-D3(BJ)": -138.2, "r²SCAN-D4": -168.0}, {"member": "NiCl2 + SiF2 → Ni(SiClF2)Cl (NiCl2 as a triplet)", "note": "Its own record has doubts.", "ωB97M-V": -109.6, "PW6B95-D3(BJ)": -119.9, "PBE0-D3(BJ)": -124.2, "r²SCAN-D4": -158.7}, {"member": "NiCl2 + SiH2 → Ni(SiH2Cl)Cl (NiCl2 as a triplet)", "note": "Its own record has doubts.", "ωB97M-V": -214.7, "PW6B95-D3(BJ)": -226.5, "PBE0-D3(BJ)": -226.6, "r²SCAN-D4": -256.3}, {"member": "NiCl2 + SiHCl → Ni(SiHCl2)Cl (NiCl2 as a triplet)", "note": "Its own record has doubts.", "ωB97M-V": -179.0, "PW6B95-D3(BJ)": -189.0, "PBE0-D3(BJ)": -191.5, "r²SCAN-D4": -223.0}], "agreement": {"margin": 4.0, "all methods": {"on_each_member's_sign": {"agree": 4, "disagree": 0}, "on_each_pair's_order": {"agree": 6, "disagree": 0}}, "PW6B95-D3(BJ) against ωB97M-V": {"on_each_member's_sign": {"agree": 4, "disagree": 0}, "on_each_pair's_order": {"agree": 6, "disagree": 0}, "mean_difference": -10.3, "mean_absolute_difference_as_percent_of_the_mean_size": 6.6, "mean_absolute_difference_in_changes_between_members_as_percent_of_their_mean_size": 2.3}, "PBE0-D3(BJ) against ωB97M-V": {"on_each_member's_sign": {"agree": 4, "disagree": 0}, "on_each_pair's_order": {"agree": 6, "disagree": 0}, "mean_difference": -13.1, "mean_absolute_difference_as_percent_of_the_mean_size": 8.3, "mean_absolute_difference_in_changes_between_members_as_percent_of_their_mean_size": 2.4}, "r²SCAN-D4 against ωB97M-V": {"on_each_member's_sign": {"agree": 4, "disagree": 0}, "on_each_pair's_order": {"agree": 6, "disagree": 0}, "mean_difference": -44.5, "mean_absolute_difference_as_percent_of_the_mean_size": 28.3, "mean_absolute_difference_in_changes_between_members_as_percent_of_their_mean_size": 6.3}}}]}